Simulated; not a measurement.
{"material": "P2₁/c As₂S₃(010) on F-43m CdS(110)", "family": "junctions of semiconductors and insulators", "design": {"substrate": "CdS F-43m", "film": "As2S3", "fit": 1}, "method": "One abrupt interface between two stoichiometric slabs in vacuum, at 0 K, with the film strained to the substrate. Each crystal was relaxed beforehand in r²SCAN+rVV10 in VASP. The learned potential PET-MAD ranked its faces and endings, and with D3 chose the arrangement, and but for a ferromagnet set the film's thinning and inner displacements and each slab's far face, which DFT holds as they are. r²SCAN+rVV10 in our DFT code (PAW, 480 eV, dipole correction) relaxed up to 6 Å on each side of the interface, and the same atoms of each slab alone, for up to three pairs of endings. The values are those of the pair with the highest work of separation less what its two cuts cost in the potential. Band edges are those of the unstrained bulk crystals in HSE06, plus any spin–orbit shift from r²SCAN in VASP, lined up by the atoms' potentials in each slab's middle, and followed to the interface along any field there.", "check_against_measurements": {"summary": "The valence offsets were compared with published measurements on 103 pairs, whatever face was measured, and the conduction offsets on 40, many of them derived from measured gaps. They were 0.91 and 0.93 eV off (root mean square). Half of the valence offsets were within 0.38 eV, but 19 missed by over 1 eV, and the worst by 3.9 eV. Sorted afterwards, those with a face that is said to be made neutral by a partly filled plane, or with a warning of a field, did no better than predicting no change, and those with a gap of over 6 eV were about 1.2 eV off. The work and the dipole are unchecked. About a fifth of the library was added after this comparison: most of its magnets, ordered alloys and semimetals, every crystal of over 24 atoms, and those with Pr, Nd or a noble gas.", "properties": {"valence offset": {"bar": "missed, with a mean error in a change of 0.92 eV, against a bar of 0.35 and 1.76 for predicting no change", "least_change_taken_as_resolved": "0.95 eV"}, "conduction offset": {"bar": "missed, with a mean error in a change of 0.70 eV, against a bar of 0.35 and 1.42 for predicting no change", "least_change_taken_as_resolved": "0.95 eV"}}}, "known_limit": "Our DFT code often warns that a k-mesh, which is shifted off Γ, lacks the crystal's symmetry. For 107 bulk crystals with that warning, the HSE06 gaps were within 0.1 eV of VASP's. Its effect on the slabs is untested.", "warnings": ["Nothing tests whether the two crystals would react, or whether this interface could be grown. Other faces, endings or oxygen contents can give very different values."], "substrate": {"formula": "CdS", "space_group": "F-43m", "lattice_lengths_A": [5.862, 5.862, 5.862], "face": "(110)", "cells_in_the_ending": 1, "outer_planes_before_relaxing": "CdS, CdS at 2.1 Å", "hse06_gap_eV": 2.11, "spin_orbit_coupling_included": true, "bare_ionisation_energy_eV": 6.7, "bare_electron_affinity_eV": 4.59}, "film": {"formula": "As2S3", "space_group": "P2_1/c", "lattice_lengths_A": [4.258, 9.609, 12.206], "face": "(010)", "cells_in_the_ending": 1, "outer_planes_before_relaxing": "S₂, As₂S at 0.9 Å, As₂S at 2.0 Å, S₂ at 2.7 Å", "hse06_gap_eV": 2.7, "spin_orbit_coupling_included": true, "bare_ionisation_energy_eV": 6.31, "bare_electron_affinity_eV": 3.61}, "fit": "1 cell of As₂S₃(010) on 2 of CdS(110), with [100] along [1-10], in 48.6 Å² and 84 atoms; the film is strained by +2.2% and −2.7% in the plane and +0.1% along its normal", "values": {"valence_offset_eV": -0.1, "conduction_offset_eV": 0.49, "work_of_separation_J_per_m2": 0.36, "shortest_distance_across_A": 3.07, "interface_dipole_eV": -0.48, "alignment": "between types I and II, as the two valence edges are nearly level"}, "standard_errors": {}, "definitions": {"valence_offset_eV": "The film's valence edge less the substrate's.", "conduction_offset_eV": "The film's conduction edge less the substrate's.", "work_of_separation_J_per_m2": "The energy to part the interface into two relaxed slabs, with the film still strained.", "shortest_distance_across_A": "The shortest distance between an atom of the substrate and one of the film.", "interface_dipole_eV": "How far joining raises the film's levels against the substrate's, from where a common vacuum level puts them."}, "search": ["the learned potential PET-MAD, with D3's dispersion, relaxed 32 placings, and has a work of separation of 0.37 J/m² for this one", "CdS ends, before relaxing and in one cell of its face, in CdS, CdS at 2.1 Å", "As₂S₃ ends, before relaxing and in one cell of its face, in S₂, As₂S at 0.9 Å, As₂S at 2.0 Å, S₂ at 2.7 Å"], "other_endings": [], "bonding": "shortest distance across 3.07 Å (S–Cd, the film's atom first); contacts within 1.17 times their covalent radii and 0.7 Å of both atoms' shortest: none", "structure": {"cell_A": [[4.145, 0.0, 0.0], [0.0, 11.724, 0.0], [0.0, 0.0, 53.76]], "symbols": "Cd S Cd S Cd S Cd S Cd S Cd S Cd S Cd S Cd S Cd S Cd S Cd S Cd S Cd S Cd S Cd S Cd S Cd S Cd S Cd S Cd S Cd S S S As As S S As As S S S S As As S S As As S S S S As As S S As As S S S S As As S S As As S S", "substrate_atoms": 44, "positions_from_the_learned_potential_A": [[0.01, 0.44, 7.42], [2.08, 1.59, 6.77], [2.08, 2.96, 8.87], [0.01, 4.42, 9.04], [0.0, 0.05, 11.1], [2.08, 1.51, 11.01], [2.07, 2.93, 13.11], [0.0, 4.4, 13.11], [0.0, 0.0, 15.19], [2.07, 1.47, 15.19], [2.07, 2.93, 17.26], [0.0, 4.4, 17.26], [0.0, 0.0, 19.33], [2.07, 1.47, 19.33], [2.07, 2.93, 21.4], [0.0, 4.4, 21.4], [0.01, 11.72, 23.47], [2.08, 1.46, 23.46], [2.08, 2.94, 25.54], [0.01, 4.43, 25.5], [4.12, 0.34, 27.26], [2.05, 1.6, 27.61], [0.01, 6.3, 7.42], [2.08, 7.45, 6.77], [2.08, 8.83, 8.87], [0.01, 10.28, 9.04], [0.0, 5.91, 11.1], [2.08, 7.37, 11.01], [2.07, 8.79, 13.11], [0.0, 10.26, 13.11], [0.0, 5.86, 15.19], [2.07, 7.33, 15.19], [2.07, 8.79, 17.26], [0.0, 10.26, 17.26], [0.0, 5.86, 19.33], [2.07, 7.33, 19.33], [2.07, 8.79, 21.4], [0.0, 10.26, 21.4], [4.14, 5.9, 23.43], [2.07, 7.36, 23.5], [2.09, 8.78, 25.61], [0.01, 10.24, 25.54], [0.02, 6.1, 27.33], [2.1, 7.41, 27.74], [3.4, 7.75, 46.99], [3.42, 1.25, 46.9], [0.73, 6.15, 46.28], [0.75, 2.86, 46.19], [1.54, 10.37, 46.01], [3.6, 4.51, 45.24], [2.82, 8.72, 45.02], [2.81, 0.25, 44.97], [1.33, 7.12, 44.34], [1.34, 1.88, 44.23], [1.14, 10.09, 42.19], [1.16, 4.81, 42.04], [3.82, 11.7, 41.44], [3.82, 3.24, 41.34], [3.02, 7.43, 41.2], [0.95, 1.57, 40.36], [1.75, 9.1, 40.22], [1.75, 5.84, 40.11], [3.23, 10.68, 39.52], [3.22, 4.23, 39.37], [3.3, 7.74, 37.39], [3.29, 1.29, 37.22], [0.61, 6.12, 36.64], [0.63, 2.87, 36.52], [1.42, 10.4, 36.4], [3.5, 4.53, 35.54], [2.69, 8.74, 35.42], [2.68, 0.26, 35.31], [1.21, 7.16, 34.72], [1.22, 1.87, 34.55], [1.1, 10.14, 32.52], [1.11, 4.82, 32.45], [3.76, 0.01, 31.78], [3.75, 3.29, 31.69], [2.96, 7.5, 31.57], [0.9, 1.61, 30.76], [1.67, 9.1, 30.55], [1.67, 5.88, 30.54], [3.19, 10.69, 29.84], [3.16, 4.32, 29.72]], "relaxed_positions_A": [[0.01, 0.44, 7.42], [2.08, 1.59, 6.77], [2.08, 2.96, 8.87], [0.01, 4.42, 9.04], [0.0, 0.05, 11.1], [2.08, 1.51, 11.01], [2.07, 2.93, 13.11], [0.0, 4.4, 13.11], [0.0, 0.0, 15.19], [2.07, 1.47, 15.19], [2.07, 2.93, 17.26], [0.0, 4.4, 17.26], [0.0, 0.0, 19.33], [2.07, 1.47, 19.33], [2.07, 2.93, 21.4], [0.0, 4.4, 21.4], [0.01, 11.72, 23.47], [2.08, 1.46, 23.46], [2.08, 2.95, 25.54], [0.01, 4.43, 25.5], [4.12, 0.34, 27.26], [2.05, 1.61, 27.61], [0.01, 6.3, 7.42], [2.08, 7.45, 6.77], [2.08, 8.83, 8.87], [0.01, 10.28, 9.04], [0.0, 5.91, 11.1], [2.08, 7.37, 11.01], [2.07, 8.79, 13.11], [0.0, 10.26, 13.11], [0.0, 5.86, 15.19], [2.07, 7.33, 15.19], [2.07, 8.79, 17.26], [0.0, 10.26, 17.26], [0.0, 5.86, 19.33], [2.07, 7.33, 19.33], [2.07, 8.79, 21.4], [0.0, 10.26, 21.4], [4.15, 5.9, 23.43], [2.07, 7.36, 23.5], [2.09, 8.78, 25.62], [0.01, 10.23, 25.55], [0.03, 6.1, 27.34], [2.1, 7.42, 27.76], [3.35, 7.78, 46.96], [3.37, 1.28, 46.88], [0.68, 6.18, 46.26], [0.7, 2.88, 46.17], [1.49, 10.4, 45.99], [3.55, 4.54, 45.22], [2.77, 8.74, 45.0], [2.76, 0.28, 44.95], [1.28, 7.15, 44.32], [1.29, 1.9, 44.2], [1.09, 10.11, 42.17], [1.11, 4.84, 42.01], [3.77, 11.72, 41.42], [3.77, 3.26, 41.31], [2.97, 7.46, 41.17], [0.9, 1.59, 40.33], [1.7, 9.12, 40.2], [1.7, 5.86, 40.09], [3.18, 10.7, 39.5], [3.17, 4.25, 39.34], [3.24, 7.76, 37.37], [3.24, 1.32, 37.2], [0.56, 6.15, 36.61], [0.58, 2.9, 36.5], [1.37, 10.42, 36.38], [3.44, 4.56, 35.52], [2.64, 8.76, 35.4], [2.63, 0.29, 35.28], [1.16, 7.19, 34.7], [1.17, 1.9, 34.53], [1.09, 10.14, 32.53], [1.12, 4.8, 32.45], [3.76, 0.01, 31.78], [3.76, 3.28, 31.68], [2.96, 7.49, 31.61], [0.88, 1.6, 30.72], [1.67, 9.09, 30.57], [1.69, 5.88, 30.55], [3.18, 10.68, 29.84], [3.17, 4.32, 29.71]], "largest_force_eV_per_A": 0.018}, "run_times": ["structure search with the learned potential PET-MAD and D3 (84 atoms): 140 s on 16 vCPUs (AMD EPYC).", "r²SCAN+rVV10 potentials and edges of a bulk crystal in our DFT code, 2 runs (2 to 20 atoms): 8 to 13 s each on 16 vCPUs (AMD EPYC, Intel Xeon).", "HSE06 band edges of a bulk crystal in our DFT code, 2 runs (2 to 20 atoms): 7 to 20 s each on 16 vCPUs (AMD EPYC, Intel Xeon).", "r²SCAN+rVV10 relaxation of a slab in our DFT code, 3 runs (40 to 84 atoms): 25 to 129 s each on 16 vCPUs (AMD EPYC).", "r²SCAN+rVV10 single point of a slab in our DFT code, 3 runs (40 to 84 atoms): 16 to 78 s each on 16 vCPUs (AMD EPYC)."]}